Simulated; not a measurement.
{"property": "local vibrational modes of a defect", "host": "α-quartz SiO₂", "formula": "SiO2", "defect": "Zr on a site of Si paired with an interstitial O", "symbol": "Zr_Si–O_i", "charge": "-2", "space_group_of_the_host": "P3_221", "series": ["Local modes of an interstitial O paired with another defect, in α-quartz SiO₂", "Local modes of Zr_Si–O_i in α-quartz SiO₂, by charge", "Local modes of Zr_Si–O_i(-2) across hosts"], "method": "Every value is calculated by DFT, and not measured, in the plane-wave PAW program VASP 6.6.1, and is in the meta-GGA r²SCAN unless it's under another method's name. The cell has 72 sites, on the lattice of r²SCAN in our DFT code, with one mean-value k-point, a cutoff of 500 eV and the PAW files O_GW_new, Si and Zr_sv_GW. Its charge has a uniform background, and its forces no correction for that. Each run began with a rough one in PBEsol, from neutral atoms, whose mismatch in charge can set off a BRMIX warning there. The form and spin that it starts from were the lowest at this charge in HSE06, in a search of many sites, shapes and spins in our DFT code, on an earlier build, in which this charge is stable for some Fermi levels. That leaves out states whose carrier spreads into the host's bands. Such a search misses a lower form in about 4% of cases. r²SCAN relaxed that start, and moved the light atom (O#1) by ±0.02 Å along three axes. The other force constants began as the perfect supercell's in r²SCAN, with guessed springs for new bonds. Those that a local mode needs were then calculated, by further moves along it, until at least 95% of it lay along calculated moves. That analysis is by our own code. To compare methods, the screened hybrid HSE06 and the GGAs PBEsol and RPBE were each set to relax the defect in that cell, and to move one light atom there along its stiffest axis. As a check, r²SCAN did the same in a larger cell, of 144 sites. All keep that one lattice. Each method's own would change its values. There is no dispersion term, spin–orbit coupling, temperature or zero-point expansion of the lattice.", "lab_check": "For modes of heavier atoms, r²SCAN passed a check against 45 measured lines in semiconductors, with none in an oxide. It found no mode for one. Its harmonic values of the rest were 2.0% off on average and 9% at worst, and its changes between defects in one host were 8% off, with the right sign in 269 of the 270 that were over 3%. HSE06 was about 2% off, and PBEsol and RPBE 3 to 4% too low. Over both H and heavier atoms, 45 isotope shifts were 4.6% off. Most of the measured lines were read in abstracts, reviews and tables, and no mode in a gap of the host's bands was among them.", "known_error": "In 95 defects in oxides, nitrides and other crystals with wide gaps, a cell of about twice this size changed local modes by 0.5% on average and 2.6% at most, but for one that relaxed otherwise. A 2×2×2 k-mesh changed those of about 120 defects by 0.2% on average and 3% at most. Harder PAW files at 950 eV changed 115 defects' modes by 0.5% on average and 7% at most. Moving every atom changed three defects' by at most 0.2%. A mode near a band's edge can count as local in one cell and not in another, and one can be missed if it's weakly localised, above all in a gap, or if it lies mostly on a displaced neighbour. Under 1,000 cm⁻¹ HSE06's values, which come from its forces, are now and then rough. ", "definitions": "A local mode here lies outside the perfect crystal's phonon bands (over 1% above their top, or in a gap and 2.5% clear of them), and has at least 30% of its kinetic energy on the light atoms and their neighbours. The defect's other atoms may have modes of their own, which are given apart, and only where they were calculated and lie over 2% above the bands. The point group is that of the atoms within about 3 Å of the defect, to 0.05 Å. Modes that it makes degenerate are given as one, at their mean, since the cell's shape and its k-points can split them, and can lower the point group too. Wavenumbers are harmonic unless they're called anharmonic, and are for each element's commonest isotope. Whether a mode shows in infrared absorption or Raman scattering isn't calculated. A light atom's force constants and own wavenumbers are with every other atom held, along its three principal axes, and aren't lines of a spectrum. Its quartiles are those of the wavenumbers among which its kinetic energy along that axis is shared once all atoms move. Inside the host's bands these are rough, since they rest mostly on the perfect crystal's force constants, and are no sharp lines. A small v is a vacancy.", "notes": ["The partly guessed force constants suggest a further mode above the host's bands, on the defect's other atoms. It wasn't calculated, and may be false."], "structure_in_r²SCAN": {"shape": "One O lies between the sites, with 2 Si at 1.57 to 1.68 Å. One Zr lies 0.47 Å from a 4-fold site of Si, with 5 O at 1.96 to 2.11 Å. One O lies between the sites, with 1 Si at 1.70 Å and 1 Zr at 1.97 Å. A 2-fold site of O is empty, 1.02 Å from the O, 3.18 Å from the Zr and 1.43 Å from the O.", "point_group": "C1", "atoms_Å": {"O#1": "0.000 0.000 0.000", "Si#2": "1.472 -0.704 0.475", "Zr#3": "-1.416 0.889 -1.046", "O#4": "-0.079 1.527 -2.330", "O#5": "1.651 0.486 1.650", "O#6": "0.763 2.967 -4.285"}, "largest_force_left_eV/Å": 0.01}, "electrons_in_r²SCAN": {"net_spin_μB": 0, "least_gap_within_one_spin_at_the_k_point_eV": 5.46, "energies_of_other_net_spins_above_it_unrelaxed_eV": {"2 μB": 5.86}}, "top_of_the_host's_phonon_bands_in_r²SCAN": "1226 cm⁻¹, from the force constants of a perfect cell of 144 sites. Those lack the long-range field of the longest longitudinal optical waves, which may lie higher, or in a gap. Without that field a gap among the optical bands can also close, and a mode in it then isn't listed.", "local_modes": "In r²SCAN none was found about O#1, whose motion is shared among the host's own modes, or only weakly localised.", "light_atoms_in_r²SCAN": [{"atom": "O#1", "neighbours_Å": {"Si#2": 1.7, "Zr#3": 1.973}, "angle_between_them_°": 163, "principal_axes": [{"axis": "-0.81 0.42 -0.40", "force_constant_eV/Å²": 38.2, "own_wavenumber_cm⁻¹": 806, "quartiles_cm⁻¹": [810, 820, 830]}, {"axis": "0.21 0.86 0.47", "force_constant_eV/Å²": 9.33, "own_wavenumber_cm⁻¹": 398, "quartiles_cm⁻¹": [190, 370, 510]}, {"axis": "0.55 0.30 -0.78", "force_constant_eV/Å²": 5.98, "own_wavenumber_cm⁻¹": 319, "quartiles_cm⁻¹": [150, 270, 410]}]}], "own_wavenumber_of_O#1_along_its_stiffest_axis": {"by_method_cm⁻¹": {"r²SCAN": 806, "HSE06": 817, "PBEsol": 787, "RPBE": 775, "r²SCAN in the larger cell": 794}, "methods'_range_as_%_of_their_mean": 5.3}, "bonds_by_method_Å": {"O#1–Si#2": {"r²SCAN": 1.7, "HSE06": 1.695, "PBEsol": 1.699, "RPBE": 1.71, "r²SCAN in the larger cell": 1.663}}, "host_crystal": {"primitive_cell_Å": ["4.9192 0.0000 0.0000", "-2.4596 4.2602 0.0000", "0.0000 0.0000 5.4160"], "supercell_matrices": {"72 sites": [[-1, -2, -1], [1, 2, -1], [2, 0, -1]]}}, "run_times": ["r²SCAN relaxation, force constants and local modes, in VASP, in the small cell (73 atoms): 3,975 s on 16 vCPUs (AMD EPYC).", "HSE06 relaxation and displacements, in VASP, in the small cell (73 atoms): 7,661 s on 16 vCPUs (AMD EPYC).", "PBEsol relaxation and displacements, in VASP, in the small cell (73 atoms): 418 s on 16 vCPUs (Intel Xeon).", "RPBE relaxation and displacements, in VASP, in the small cell (73 atoms): 1,471 s on 16 vCPUs (AMD EPYC).", "r²SCAN relaxation and displacements, in VASP, in the main cell (145 atoms): 6,858 s on 16 vCPUs (Intel Xeon).", "r²SCAN single point at another spin, in VASP, in the small cell (73 atoms): 193 s on 16 vCPUs (AMD EPYC)."]}